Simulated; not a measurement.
{"formula": "SrTi2O5", "space_group": "C2", "property": "surface energy and band edges", "of": {"face": "(0 1 0)", "terminations": ["SrO2 (out of Sr3Ti4O15), with 2 Ti at 1.82 Å beneath it as cut", "Sr2Ti4O13 (out of Sr3Ti4O15), with 2 Ti at 0.11 Å beneath it as cut"]}, "method": {"name": "r²SCAN on a slab", "program": "dft"}, "notes": ["The cut shares one plane's atoms unevenly between the two sides, and a face that ends in a whole plane can have very different values.", "The slab's two sides differ, so its energy and stress are their means, and any pair of numbers is in the order of the terminations.", "The slab is bare and stoichiometric. A learned potential (PET-OMat) chose its cut.", "The remaining notes are on the crystal's structure and ground state.", "The gap in r²SCAN is typically 20 to 30% too narrow, by our tests."], "caution": "Some of these results are doubtful; see the notes after them.", "structure": {"cell": {"a": 16.694, "b": 3.867, "c": 9.293, "beta": 102.14}, "sites": [["Sr", "2a", 0, 0, 0], ["Sr", "4c", 0.1409, 0.0014, 0.5013], ["Ti", "4c", 0.0384, 0.5237, 0.7088], ["Ti", "4c", 0.162, 0.4955, 0.1957], ["Ti", "4c", 0.2068, 0.4926, 0.8715], ["O", "2b", 0, 0.4898, 0.5], ["O", "4c", 0.0356, 0.9899, 0.7093], ["O", "4c", 0.0512, 0.4913, 0.1911], ["O", "4c", 0.1095, 0.4956, 0.9291], ["O", "4c", 0.154, 0.4966, 0.6804], ["O", "4c", 0.1725, 0.9949, 0.1638], ["O", "4c", 0.202, 0.498, 0.3851], ["O", "4c", 0.2356, 0.9942, 0.8964]], "relaxed_in": "r²SCAN", "starting_structure": "a guess, made by putting other elements into another crystal's structure, and relaxing or resizing it with learned potentials", "slab": {"atoms": 216, "thickness_A": 17.4, "surface_cell": {"a": 9.29, "b": 16.69, "gamma": 77.9}}}, "values": {"mean_surface_energy_J_per_m2": null, "ionisation_energy_eV": null, "electron_affinity_eV": null}, "ground_state": {"method": "r²SCAN", "program": "dft", "energy_above_hull_meV_per_atom": 11, "magnetic_order": "none"}, "notes_on_the_results": {"notes": ["As cut, the slab has an electric field inside, from a polar cut or from charge that passes between its sides, and it wasn't relaxed. Another termination of this face needn't have one. Such a field tilts a slab's levels, and makes its energy depend on its thickness. So its figures are unreliable, and none is given as a value.", "The cut breaks 15.8 Sr–O (2.52 to 3.07 Å) and 7.9 Ti–O (1.97 to 2.06 Å) bonds per nm², besides 1.3 Sr–O (3.18 Å) contacts, for the two new faces together."], "on_the_method": {"known_error": "None applies, since it gives no value."}}, "run_times": {"this_property": ["The learned potential PET-OMat, first guess at the structure, which DFT may not use (24 atoms): 14 s on 4 vCPUs (AMD EPYC).", "The learned potential PET-OMat, screening and relaxations of candidate slabs, 6 runs: from 13 s (at most 128 atoms) to 8.7 min (at most 128 atoms, 1 face) on 16 vCPUs, summing to 24 min.", "r²SCAN single point, 22 runs: from 14 s (48 atoms, 8 k-points, cell with vacuum) to 13 min (216 atoms, 24 k-points, cell with vacuum) on 16 vCPUs, summing to 52 min.", "r²SCAN single point (24 atoms, 54 k-points): 35 s on 4 vCPUs (AMD EPYC).", "r²SCAN relaxation in a fixed cell, 6 runs (cell with vacuum): from 41 s (48 atoms, 10 k-points, 10 steps) to 3.3 min (144 atoms, 6 k-points, 9 steps) on 16 vCPUs (AMD EPYC), summing to 11 min.", "r²SCAN single point with band energies, 3 runs (cell with vacuum): from 1.7 min (72 atoms, 18 k-points, bands at 26 k-points) to 4.2 min (144 atoms, 9 k-points, bands at 20 k-points) on 16 vCPUs (AMD EPYC), summing to 9.6 min.", "r²SCAN single point with band energies, 2 runs (24 atoms, 36 k-points, bands at 1 k-point): 19 to 21 s each on 4 vCPUs (AMD EPYC).", "HSE06 single point with band energies (24 atoms, 36 k-points, bands at 2 k-points): 38 s on 16 vCPUs (AMD EPYC).", "HSE06 single point, 3 runs (cell with vacuum): from 2.2 min (48 atoms, 8 k-points) to 3.2 min (96 atoms, 4 k-points) on 16 vCPUs, summing to 8.6 min.", "Together these used 28 vCPU-hours.", "These runs were for 5 cuts of its faces together."]}}